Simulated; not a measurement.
{"material": "Pm-3m ScAl₃(100) on R-3m CuGaO₂(01-12)", "family": "metals on semiconductors and insulators", "design": {"substrate": "CuGaO2", "film": "ScAl3", "fit": 1}, "method": "One abrupt interface between two stoichiometric slabs in vacuum, at 0 K, with the film strained to the substrate. Indices are on the axes of each space group's standard setting. Each crystal was relaxed beforehand in r²SCAN+rVV10 in VASP. The learned potential PET-MAD ranked its faces and endings, and with D3 chose the arrangement, and but for magnetic metals and some other magnets set the film's thinning and inner displacements and each slab's far face, which DFT holds as they are. r²SCAN+rVV10 in our DFT code (PAW, 480 eV, dipole correction) relaxed up to 6 Å on each side of the interface, and the same atoms of each slab alone, for up to three pairs of endings. The values are those of the pair with the highest work of separation less the cost of its two cuts, which is the potential's less what the bare slabs gain in DFT. Band edges are those of the unstrained bulk crystals in HSE06, plus any spin–orbit shift from r²SCAN in VASP, lined up by the atoms' potentials in each slab's middle, and followed to the interface along any field there.", "check_against_measurements": {"summary": "The barriers were compared with published measurements on 249 pairs, whatever face was measured and with a pair's two barriers related by its measured gap, and were 0.45 eV off for electrons and 0.53 for holes (root mean square), with the largest misses on wide gaps. Their differences between two substrates under one metal beat predicting none, though for electrons only narrowly without the gaps of over 5 eV, but those between two metals on one substrate didn't: they were 0.44 eV off against 0.38, though 70% of those measured at 0.2 eV or more had the right sign. The works were compared with those of 62 pairs, mostly from liquid drops on ceramics or glass and then raised by 28% (the median by which the solid metals' calculated surface energies exceed their liquids' measured surface tensions), and were 0.76 J/m² too high on average, most of all on nitrides, SiC and diamond, and their differences were worse than predicting none (1.04 against 0.54 J/m²). The dipole is unchecked. Where two metals' barriers were calculated to differ by 0.65 eV or more, the measured difference was typically a third of that, so a ranking of metals is the calculation's, and may not hold in real contacts. The 25 electron barriers that were calculated at 0.6 eV or less, with 1.5 eV or more for holes, were 0.5 eV too low on average. About a fifth of the library was added after this comparison: most of its magnets, ordered alloys and semimetals, every crystal of over 24 atoms, and those with Pr, Nd or a noble gas. Eleven electron barriers with those metals, seven of them Cr's, were then 0.77 eV off, or 0.43 without Cr on BN, which was 2.2 eV too low. Three more were stopped unfinished.", "properties": {"electron barrier": {"bar": "missed, with an error in a change of substrate of 0.63 eV, against a bar of 0.40 and 1.31 for predicting no change", "least_change_taken_as_resolved": "0.65 eV"}, "hole barrier": {"bar": "missed, with an error in a change of substrate of 0.80 eV, against a bar of 0.40 and 1.71 for predicting no change", "least_change_taken_as_resolved": "0.8 eV"}}, "failed": {"a barrier's change between two metals on one substrate": "an error of 0.44 eV, against a bar of 0.40 and 0.38 for predicting no change", "work of separation": "an error in a change of 1.04 J/m², against a bar of 0.45 and 0.54 for predicting no change"}}, "known_limit": "Against measurements of liquid metals on crystals with a gap, this method's works of separation did worse than predicting no change. They are those of ideal, clean faces, and can be many times the measured ones, above all on diamond, SiC and nitrides. Our DFT code often warns that a k-mesh, which is shifted off Γ, lacks the crystal's symmetry. For 107 bulk crystals with that warning, the HSE06 gaps were within 0.1 eV of VASP's. Its effect on the slabs is untested.", "warnings": ["Nothing tests how far the two crystals would react in time, or whether this interface could be grown. Other faces, endings or oxygen contents can give very different values."], "caution": "Some of these results are doubtful; see the notes after them.", "substrate": {"formula": "CuGaO2", "space_group": "R-3m", "lattice_lengths_A": [2.96, 2.96, 17.18], "face": "(01-12)", "cells_in_the_ending": 1, "outer_planes_before_relaxing": "O, CuGa at 0.5 Å, O at 1.1 Å, O at 2.5 Å", "on_the_relaxed_bare_face": "each element's outermost atom lies at a depth of 0.0 Å for O, 0.6 Å for Cu and 0.6 Å for Ga", "hse06_gap_eV": 2.44, "r2scan_rvv10_gap_without_spin_orbit_coupling_eV": 1.27, "spin_orbit_coupling_included": true, "bare_ionisation_energy_eV": 5.92, "bare_electron_affinity_eV": 3.48}, "film": {"formula": "ScAl3", "space_group": "Pm-3m", "lattice_lengths_A": [4.079, 4.079, 4.079], "face": "(100)", "cells_in_the_ending": 1, "outer_planes_before_relaxing": "Al₂, ScAl at 2.0 Å", "on_the_relaxed_bare_face": "each element's outermost atom lies at a depth of 0.0 Å for Al and 2.1 Å for Sc", "note": "The lattice lengths are the unstrained crystal's, and the bare levels the strained film's.", "bare_work_function_eV": 4.53}, "fit": "2 cells of ScAl₃(100) on 2 of CuGaO₂(01-12), with [01-1] along [2-1-10], in 35.4 Å² and 96 atoms; the film is strained by +3.6% and +2.6% in the plane and −1.9% along its normal", "values": {"electron_barrier_eV": 0.39, "hole_barrier_eV": 2.05, "work_of_separation_J_per_m2": 1.77, "shortest_distance_across_A": 1.84, "interface_dipole_eV": 0.66}, "standard_errors": {}, "definitions": {"electron_barrier_eV": "The substrate's conduction edge less the Fermi level.", "hole_barrier_eV": "The Fermi level less the substrate's valence edge.", "work_of_separation_J_per_m2": "The energy to part the interface into two relaxed slabs, with the film still strained.", "shortest_distance_across_A": "The shortest distance between an atom of the substrate and one of the film.", "interface_dipole_eV": "How far joining raises the film's levels against the substrate's, from where a common vacuum level puts them."}, "search": ["the learned potential PET-MAD, with D3's dispersion, relaxed 32 placings of 2 pairs of endings, and has a work of separation of 1.84 J/m² for this one", "CuGaO₂ ends, before relaxing and in one cell of its face, in O, CuGa at 0.5 Å, O at 1.1 Å, O at 2.5 Å", "ScAl₃ ends, before relaxing and in one cell of its face, in Al₂, ScAl at 2.0 Å"], "other_endings": ["in the same DFT with ScAl₃ ending in ScAl, Al₂ at 2.0 Å, which ranks 0.18 J/m² behind: electron barrier 0.46 eV, hole barrier 1.98 eV, dipole −0.09 eV and work of separation 1.59 J/m², with a bare work function of 3.85 eV for ScAl₃ and Al–O nearest across (its joined cell's furthest atom, of Cu, moved 0.34 Å)"], "bonding": "shortest distance across 1.84 Å (Al–O, the film's atom first); contacts within 1.17 times their covalent radii and 0.7 Å of both atoms' shortest: Al–O 11.3 per nm² at 1.84–1.86 Å, Al–Ga 5.7 per nm² at 2.55 Å", "structure": {"cell_A": [[5.92, 0.0, 0.0], [0.0, 5.976, 0.0], [0.0, 0.0, 46.08]], "symbols": "O Cu Ga O O Cu Ga O O Cu Ga O O Cu Ga O O Cu Ga O O Cu Ga O O Cu Ga O O Cu Ga O O Cu Ga O O Cu Ga O O Cu Ga O O Cu Ga O O Cu Ga O O Cu Ga O O Cu Ga O O Cu Ga O O Cu Ga O O Cu Ga O Sc Al Al Al Sc Al Al Al Sc Al Al Al Sc Al Al Al Sc Al Al Al Sc Al Al Al", "substrate_atoms": 72, "positions_from_the_learned_potential_A": [[5.92, 1.85, 6.75], [0.0, 0.08, 7.32], [1.48, 2.86, 7.34], [2.96, 4.23, 7.7], [1.48, 2.61, 9.25], [1.48, 0.84, 9.75], [5.92, 3.85, 9.69], [1.48, 5.04, 10.23], [0.0, 3.35, 11.63], [0.0, 1.58, 12.16], [1.48, 4.57, 12.16], [2.96, 5.78, 12.68], [1.48, 4.09, 14.08], [1.48, 2.31, 14.61], [0.0, 5.3, 14.61], [1.48, 0.54, 15.14], [0.0, 4.82, 16.54], [0.0, 3.04, 17.07], [1.48, 0.06, 17.07], [2.96, 1.27, 17.6], [1.48, 5.55, 19.0], [1.48, 3.78, 19.52], [0.0, 0.79, 19.52], [1.48, 2.0, 20.05], [0.0, 0.31, 21.45], [0.0, 4.51, 21.98], [1.48, 1.52, 21.98], [2.96, 2.75, 22.52], [1.48, 1.03, 23.88], [1.49, 5.23, 24.55], [5.92, 2.29, 24.4], [1.48, 3.44, 25.14], [5.92, 1.59, 26.18], [0.01, 5.85, 26.86], [1.48, 2.48, 27.02], [2.98, 4.48, 28.1], [2.96, 1.85, 6.75], [2.96, 0.08, 7.32], [4.44, 2.86, 7.34], [0.0, 4.23, 7.7], [4.44, 2.61, 9.25], [4.44, 0.84, 9.75], [2.96, 3.85, 9.69], [4.44, 5.04, 10.23], [2.96, 3.35, 11.63], [2.96, 1.58, 12.16], [4.44, 4.57, 12.16], [5.92, 5.78, 12.68], [4.44, 4.09, 14.08], [4.44, 2.31, 14.61], [2.96, 5.3, 14.61], [4.44, 0.54, 15.14], [2.96, 4.82, 16.54], [2.96, 3.04, 17.07], [4.44, 0.06, 17.07], [5.92, 1.27, 17.6], [4.44, 5.55, 19.0], [4.44, 3.78, 19.52], [2.96, 0.79, 19.52], [4.44, 2.0, 20.05], [2.96, 0.31, 21.45], [2.96, 4.51, 21.98], [4.44, 1.52, 21.98], [0.0, 2.75, 22.52], [4.44, 1.03, 23.89], [4.43, 5.23, 24.55], [2.96, 2.28, 24.4], [4.44, 3.44, 25.14], [2.96, 1.56, 26.19], [2.97, 5.79, 26.79], [4.43, 2.48, 27.02], [0.02, 4.54, 28.12], [0.02, 3.17, 39.33], [0.02, 0.18, 39.31], [1.5, 1.68, 37.36], [4.46, 1.68, 37.36], [0.02, 3.17, 35.32], [0.02, 0.18, 35.32], [1.51, 1.67, 33.32], [4.45, 1.67, 33.32], [0.02, 3.2, 31.42], [0.02, 0.19, 31.24], [1.5, 1.7, 29.43], [4.46, 1.7, 29.43], [2.98, 0.18, 39.33], [2.98, 3.17, 39.31], [4.46, 4.67, 37.36], [1.5, 4.67, 37.36], [2.98, 0.18, 35.32], [2.98, 3.17, 35.32], [4.45, 4.67, 33.34], [1.51, 4.67, 33.34], [2.98, 0.15, 31.35], [2.98, 3.16, 31.27], [4.46, 4.61, 29.18], [1.51, 4.63, 29.19]], "relaxed_positions_A": [[5.92, 1.85, 6.75], [0.0, 0.08, 7.32], [1.48, 2.86, 7.34], [2.96, 4.23, 7.7], [1.48, 2.61, 9.25], [1.48, 0.84, 9.75], [5.92, 3.85, 9.69], [1.48, 5.04, 10.23], [0.0, 3.35, 11.63], [0.0, 1.58, 12.16], [1.48, 4.57, 12.16], [2.96, 5.78, 12.68], [1.48, 4.09, 14.08], [1.48, 2.31, 14.61], [0.0, 5.3, 14.61], [1.48, 0.54, 15.14], [0.0, 4.82, 16.54], [0.0, 3.04, 17.07], [1.48, 0.06, 17.07], [2.96, 1.27, 17.6], [1.48, 5.55, 19.0], [1.48, 3.78, 19.52], [0.0, 0.79, 19.52], [1.48, 2.0, 20.05], [0.0, 0.31, 21.45], [0.0, 4.51, 21.98], [1.48, 1.52, 21.98], [2.96, 2.75, 22.51], [1.48, 1.03, 23.87], [1.48, 5.23, 24.53], [5.92, 2.3, 24.4], [1.49, 3.45, 25.11], [5.92, 1.58, 26.17], [0.01, 5.82, 26.76], [1.49, 2.44, 27.05], [2.98, 4.47, 28.1], [2.96, 1.85, 6.75], [2.96, 0.08, 7.32], [4.44, 2.86, 7.34], [0.0, 4.23, 7.7], [4.44, 2.61, 9.25], [4.44, 0.84, 9.75], [2.96, 3.85, 9.69], [4.44, 5.04, 10.23], [2.96, 3.35, 11.63], [2.96, 1.58, 12.16], [4.44, 4.57, 12.16], [5.92, 5.78, 12.68], [4.44, 4.09, 14.08], [4.44, 2.31, 14.61], [2.96, 5.3, 14.61], [4.44, 0.54, 15.14], [2.96, 4.82, 16.54], [2.96, 3.04, 17.07], [4.44, 0.06, 17.07], [5.92, 1.27, 17.6], [4.44, 5.55, 19.0], [4.44, 3.78, 19.52], [2.96, 0.79, 19.52], [4.44, 2.0, 20.05], [2.96, 0.31, 21.45], [2.96, 4.51, 21.98], [4.44, 1.52, 21.98], [0.0, 2.75, 22.51], [4.44, 1.03, 23.87], [4.44, 5.23, 24.53], [2.96, 2.29, 24.41], [4.43, 3.45, 25.11], [2.96, 1.54, 26.17], [2.97, 5.77, 26.78], [4.43, 2.44, 27.05], [0.02, 4.61, 28.12], [0.01, 3.2, 39.4], [0.02, 0.21, 39.38], [1.5, 1.7, 37.43], [4.46, 1.7, 37.43], [0.02, 3.19, 35.39], [0.02, 0.21, 35.4], [1.51, 1.69, 33.38], [4.45, 1.69, 33.38], [0.02, 3.22, 31.47], [0.02, 0.17, 31.3], [1.49, 1.74, 29.5], [4.46, 1.74, 29.5], [2.97, 0.21, 39.4], [2.98, 3.2, 39.38], [4.46, 4.69, 37.43], [1.5, 4.69, 37.43], [2.98, 0.21, 35.39], [2.98, 3.19, 35.4], [4.45, 4.7, 33.39], [1.5, 4.7, 33.39], [2.98, 0.19, 31.38], [2.98, 3.22, 31.34], [4.46, 4.6, 29.21], [1.49, 4.61, 29.21]], "largest_force_eV_per_A": 0.056}, "notes_on_the_results": {"warnings": ["The crystals have begun to react or mix, and the values include that. These atoms have lost at least half of their shortest bonds to their own crystal, and are bonded to the other: 2 O of CuGaO₂ (from Ga to Al)."]}, "run_times": ["structure search with the learned potential PET-MAD and D3 (96 atoms): 156 s on 16 vCPUs (Intel Xeon).", "r²SCAN+rVV10 potentials and edges of a bulk crystal in our DFT code (4 atoms): 4 s on 16 vCPUs (AMD EPYC).", "HSE06 band edges of a bulk crystal in our DFT code (4 atoms): 13 s on 16 vCPUs (Intel Xeon).", "r²SCAN+rVV10 relaxation of a slab in our DFT code, 5 runs (24 to 96 atoms): 24 to 515 s each on 16 vCPUs (Intel Xeon).", "r²SCAN+rVV10 single point of a slab in our DFT code, 5 runs (24 to 96 atoms): 13 to 222 s each on 16 vCPUs (Intel Xeon)."]}